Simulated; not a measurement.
{"series": "The wires of Al3Ir (space group P6_3/mmc) along [2-1-10]", "what_changes": "the diameter, and with it the cross-section's shape and any surplus element", "about": "These values are gathered from the members' own records, and the series may have further members that aren't given here. A pair of members is compared in the methods that have both. The methods disagree on it if two put it in opposite orders, each by more than any stated margin, and it's otherwise too close to tell if one is within that margin. Signs are counted likewise. A percentage is null where the mean size is within the margin. Agreement between methods doesn't show that they're right.", "quantities": [{"quantity": "the ballistic conductance per area along [2-1-10], in 1/(fΩ m²)", "methods_and_checks": ["Plane-wave DFT in VASP, for perfect, free-standing cuts through the crystal, relaxed in r²SCAN in their shortest repeat, and scaled to each other method's lattice. PBEsol+SOC has spin–orbit coupling. Sizes are nominal. The ballistic conductance counts the open channels at 300 K, and isn't a resistivity. It hasn't been checked against measurements."], "members": [{"member": "0.43 nm, of Al3Ir", "note": "It has moments in r²SCAN, unlike the bulk in these runs. r²SCAN tends to overestimate a metal's moments, so they may be too large or spurious. Only r²SCAN's and RPBE's values are of a state with spin, as the other methods' final runs have none, which is part of their spread. In r²SCAN two starts ended in different states of the spins, and this is the lowest that we found. In RPBE two starts ended in different states of the spins. ", "r²SCAN": 0.822, "PBEsol": 1.01, "RPBE": 0.799, "PBEsol+SOC": 1.0}, {"member": "0.60 nm, of Al6Ir2", "r²SCAN": 0.812, "PBEsol": 0.813, "RPBE": 0.794, "PBEsol+SOC": 0.812}, {"member": "0.85 nm, of Al12Ir4", "note": "An atom moved by 0.6 Å from the ideal cut, so this has partly rebuilt itself, and may no longer have the named faces or the crystal's packing.", "r²SCAN": 0.447, "PBEsol": 0.429, "RPBE": 0.418, "PBEsol+SOC": 0.399}, {"member": "0.95 nm, of Al15Ir5", "note": "In r²SCAN two starts ended in different states of the spins. ", "r²SCAN": 0.449, "PBEsol": 0.475, "RPBE": 0.454, "PBEsol+SOC": 0.437}, {"member": "1.35 nm, of Al30Ir10", "r²SCAN": 0.441, "PBEsol": 0.465, "RPBE": 0.456, "PBEsol+SOC": 0.409}, {"member": "1.60 nm, of Al42Ir14", "note": "An atom moved by 1.0 Å from the ideal cut, so this has partly rebuilt itself, and may no longer have the named faces or the crystal's packing. It has moments in r²SCAN, unlike the bulk in these runs. r²SCAN tends to overestimate a metal's moments, so they may be too large or spurious. Only r²SCAN's values are of a state with spin, as the other methods' final runs have none, which is part of their spread. In r²SCAN two starts ended in different states of the spins, and this is the lowest that we found.", "r²SCAN": 0.27, "PBEsol": 0.288, "RPBE": 0.281, "PBEsol+SOC": 0.3}], "agreement": {"margin": 0.007, "all methods": {"on_each_member's_sign": {"agree": 6, "disagree": 0}, "on_each_pair's_order": {"agree": 11, "disagree": 0, "too_close_to_tell": 4}}, "PBEsol against r²SCAN": {"on_each_member's_sign": {"agree": 6, "disagree": 0}, "on_each_pair's_order": {"agree": 13, "disagree": 0, "too_close_to_tell": 2}, "mean_difference": 0.0398, "mean_absolute_difference_as_percent_of_the_mean_size": 8.5, "mean_absolute_difference_in_changes_between_members_as_percent_of_their_mean_size": 28.7}, "RPBE against r²SCAN": {"on_each_member's_sign": {"agree": 6, "disagree": 0}, "on_each_pair's_order": {"agree": 11, "disagree": 0, "too_close_to_tell": 4}, "mean_difference": -0.0065, "mean_absolute_difference_as_percent_of_the_mean_size": 3.1, "mean_absolute_difference_in_changes_between_members_as_percent_of_their_mean_size": 8.9}, "PBEsol+SOC against r²SCAN": {"on_each_member's_sign": {"agree": 6, "disagree": 0}, "on_each_pair's_order": {"agree": 13, "disagree": 0, "too_close_to_tell": 2}, "mean_difference": 0.0193, "mean_absolute_difference_as_percent_of_the_mean_size": 9.3, "mean_absolute_difference_in_changes_between_members_as_percent_of_their_mean_size": 34.3}}}, {"quantity": "the excess energy over the bulk and any surplus element, for the nominal surface, in J/m²", "methods_and_checks": ["Plane-wave DFT in VASP, for perfect, free-standing cuts through the crystal, relaxed in r²SCAN in their shortest repeat, and scaled to each other method's lattice. PBEsol+SOC has spin–orbit coupling. Sizes are nominal. The ballistic conductance counts the open channels at 300 K, and isn't a resistivity. It hasn't been checked against measurements."], "members": [{"member": "0.43 nm, of Al3Ir", "note": "It has moments in r²SCAN, unlike the bulk in these runs. r²SCAN tends to overestimate a metal's moments, so they may be too large or spurious. Only r²SCAN's and RPBE's values are of a state with spin, as the other methods' final runs have none, which is part of their spread. In r²SCAN two starts ended in different states of the spins, and this is the lowest that we found. In RPBE two starts ended in different states of the spins. ", "r²SCAN": 1.97, "PBEsol": 1.97, "RPBE": 1.6}, {"member": "0.60 nm, of Al6Ir2", "r²SCAN": 2.03, "PBEsol": 2.05, "RPBE": 1.65}, {"member": "0.85 nm, of Al12Ir4", "note": "An atom moved by 0.6 Å from the ideal cut, so this has partly rebuilt itself, and may no longer have the named faces or the crystal's packing.", "r²SCAN": 1.61, "PBEsol": 1.66, "RPBE": 1.33}, {"member": "0.95 nm, of Al15Ir5", "note": "In r²SCAN two starts ended in different states of the spins. ", "r²SCAN": 1.69, "PBEsol": 1.72, "RPBE": 1.38}, {"member": "1.35 nm, of Al30Ir10", "r²SCAN": 1.71, "PBEsol": 1.75, "RPBE": 1.4}, {"member": "1.60 nm, of Al42Ir14", "note": "An atom moved by 1.0 Å from the ideal cut, so this has partly rebuilt itself, and may no longer have the named faces or the crystal's packing. It has moments in r²SCAN, unlike the bulk in these runs. r²SCAN tends to overestimate a metal's moments, so they may be too large or spurious. Only r²SCAN's values are of a state with spin, as the other methods' final runs have none, which is part of their spread. In r²SCAN two starts ended in different states of the spins, and this is the lowest that we found.", "r²SCAN": 1.6, "PBEsol": 1.65, "RPBE": 1.31}], "agreement": {"margin": 0.03, "all methods": {"on_each_member's_sign": {"agree": 6, "disagree": 0}, "on_each_pair's_order": {"agree": 13, "disagree": 0, "too_close_to_tell": 2}}, "PBEsol against r²SCAN": {"on_each_member's_sign": {"agree": 6, "disagree": 0}, "on_each_pair's_order": {"agree": 13, "disagree": 0, "too_close_to_tell": 2}, "mean_difference": 0.0317, "mean_absolute_difference_as_percent_of_the_mean_size": 1.8, "mean_absolute_difference_in_changes_between_members_as_percent_of_their_mean_size": 10.8}, "RPBE against r²SCAN": {"on_each_member's_sign": {"agree": 6, "disagree": 0}, "on_each_pair's_order": {"agree": 13, "disagree": 0, "too_close_to_tell": 2}, "mean_difference": -0.323, "mean_absolute_difference_as_percent_of_the_mean_size": 18.3, "mean_absolute_difference_in_changes_between_members_as_percent_of_their_mean_size": 22.8}}}]}